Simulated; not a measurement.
{"material": "P-3m1 SrMg₂N₂(0001) on P-4m2 AlGaAs₂(100) [zincblende (110)]", "family": "junctions of semiconductors and insulators", "design": {"substrate": "AlGaAs2", "film": "SrMg2N2", "fit": 1}, "method": "One abrupt interface between two stoichiometric slabs in vacuum, at 0 K, with the film strained to the substrate. Indices are on the axes of each space group's standard setting. Each crystal was relaxed beforehand in r²SCAN+rVV10 in VASP. The learned potential PET-MAD ranked its faces and endings, and with D3 chose the arrangement, and but for magnetic metals and some other magnets set the film's thinning and inner displacements and each slab's far face, which DFT holds as they are. r²SCAN+rVV10 in our DFT code (PAW, 480 eV, dipole correction) relaxed up to 6 Å on each side of the interface, and the same atoms of each slab alone, for up to three pairs of endings. The values are those of the pair with the highest work of separation less the cost of its two cuts, which is the potential's less what the bare slabs gain in DFT. Band edges are those of the unstrained bulk crystals in HSE06, plus any spin–orbit shift from r²SCAN in VASP, lined up by the atoms' potentials in each slab's middle, and followed to the interface along any field there.", "check_against_measurements": {"summary": "The valence offsets were compared with published measurements on 103 pairs, whatever face was measured, and the conduction offsets on 40, many of them derived from measured gaps. They were 0.91 and 0.93 eV off (root mean square). Half of the valence offsets were within 0.38 eV, but 19 missed by over 1 eV, and the worst by 3.9 eV. Sorted afterwards, those with a face that is said to be made neutral by a partly filled plane, or with a warning of a field, did no better than predicting no change, and those with a gap of over 6 eV were about 1.2 eV off. The work and the dipole are unchecked. About a fifth of the library was added after this comparison: most of its magnets, ordered alloys and semimetals, every crystal of over 24 atoms, and those with Pr, Nd or a noble gas.", "properties": {"valence offset": {"bar": "missed, with a mean error in a change of 0.92 eV, against a bar of 0.35 and 1.76 for predicting no change", "least_change_taken_as_resolved": "0.95 eV"}, "conduction offset": {"bar": "missed, with a mean error in a change of 0.70 eV, against a bar of 0.35 and 1.42 for predicting no change", "least_change_taken_as_resolved": "0.95 eV"}}}, "warnings": ["Under this face, AlGaAs₂'s ordered cell has planes with unlike shares of Ga and Al, where a random alloy's are alike. So its bare levels and the values belong to this ordering and ending, and needn't be the alloy's.", "AlGaAs₂ is a small ordered cell, which stands for a crystal whose mixed atoms are usually disordered. Its gap and band edges may differ from a random one's by a few tenths of an eV.", "Nothing tests how far the two crystals would react in time, or whether this interface could be grown. Other faces, endings or oxygen contents can give very different values."], "caution": "Some of these results are doubtful; see the notes after them.", "substrate": {"formula": "AlGaAs2", "space_group": "P-4m2", "lattice_lengths_A": [3.996, 3.996, 5.672], "face": "(100)", "cells_in_the_ending": 1, "outer_planes_before_relaxing": "AlAs, GaAs at 2.0 Å", "on_the_relaxed_bare_face": "each element's outermost atom lies at a depth of 0.0 Å for As, 0.7 Å for Al and 2.1 Å for Ga", "hse06_gap_eV": 1.75, "r2scan_rvv10_gap_without_spin_orbit_coupling_eV": 1.46, "spin_orbit_coupling_included": true, "bare_ionisation_energy_eV": 5.41, "bare_electron_affinity_eV": 3.66}, "film": {"formula": "SrMg2N2", "space_group": "P-3m1", "lattice_lengths_A": [3.603, 3.603, 6.334], "face": "(0001)", "cells_in_the_ending": 1, "outer_planes_before_relaxing": "Mg, N at 0.6 Å, Sr at 2.3 Å", "on_the_relaxed_bare_face": "each element's outermost atom lies at a depth of 0.0 Å for Mg, 0.6 Å for N and 2.3 Å for Sr", "note": "The lattice lengths are the unstrained crystal's, and the bare levels the strained film's.", "hse06_gap_eV": 2.95, "r2scan_rvv10_gap_without_spin_orbit_coupling_eV": 2.42, "spin_orbit_coupling_included": true, "bare_ionisation_energy_eV": 3.99, "bare_electron_affinity_eV": 1.04}, "fit": "10 cells of SrMg₂N₂(0001) on 5 of AlGaAs₂(100), with [14-50] along [02-1], in 113.3 Å² and 270 atoms; the film is strained by +5.0% and −4.0% in the plane and +0.1% along its normal", "values": {"valence_offset_eV": -0.12, "conduction_offset_eV": 1.07, "work_of_separation_J_per_m2": 0.95, "shortest_distance_across_A": 1.85, "interface_dipole_eV": -1.55, "alignment": "between types I and II, as the two valence edges are nearly level"}, "standard_errors": {}, "definitions": {"valence_offset_eV": "The film's valence edge less the substrate's.", "conduction_offset_eV": "The film's conduction edge less the substrate's.", "work_of_separation_J_per_m2": "The energy to part the interface into two relaxed slabs, with the film still strained.", "shortest_distance_across_A": "The shortest distance between an atom of the substrate and one of the film.", "interface_dipole_eV": "How far joining raises the film's levels against the substrate's, from where a common vacuum level puts them."}, "search": ["the learned potential PET-MAD, with D3's dispersion, relaxed 32 placings of 2 pairs of endings, and has a work of separation of 1.03 J/m² for this one", "AlGaAs₂ ends, before relaxing and in one cell of its face, in AlAs, GaAs at 2.0 Å", "SrMg₂N₂ ends, before relaxing and in one cell of its face, in Mg, N at 0.6 Å, Sr at 2.3 Å", "AlGaAs₂'s indices are on its ordered cell's axes, and its (100) is the (110) face of its parent zincblende"], "other_endings": ["in the same DFT with AlGaAs₂ ending in GaAs, AlAs at 2.0 Å, which ranks 0.32 J/m² behind: valence offset +0.48 eV, conduction offset +1.68 eV, dipole −1.05 eV and work of separation 0.63 J/m², with a bare ionisation energy of 5.52 eV for AlGaAs₂ and N–Ga nearest across (its joined cell's furthest atom, of N, moved 1.08 Å)"], "bonding": "shortest distance across 1.85 Å (N–Al, the film's atom first); contacts within 1.17 times their covalent radii and 0.7 Å of both atoms' shortest: N–Al 1.8 per nm² at 1.85 Å, Mg–As 6.2 per nm² at 2.64–3.04 Å", "structure": {"cell_A": [[-7.992, 5.672, 0.0], [-3.996, -11.344, 0.0], [0.0, 0.0, 56.0]], "symbols": "Ga As Al As Ga As Al As Ga As Al As Ga As Al As Ga As Al As Ga As Al As Ga As Al As Ga As Al As Ga As Al As Ga As Al As Ga As Al As Ga As Al As Ga As Al As Ga As Al As Ga As Al As Ga As Al As Ga As Al As Ga As Al As Ga As Al As Ga As Al As Ga As Al As Ga As Al As Ga As Al As Ga As Al As Ga As Al As Ga As Al As Ga As Al As Ga As Al As Ga As Al As Ga As Al As Mg N Sr N Mg Mg N Sr N Mg Mg N Sr N Mg Mg N Sr N Mg Mg N Sr N Mg Mg N Sr N Mg Mg N Sr N Mg Mg N Sr N Mg Mg N Sr N Mg Mg N Sr N Mg Mg N Sr N Mg Mg N Sr N Mg Mg N Sr N Mg Mg N Sr N Mg Mg N Sr N Mg Mg N Sr N Mg Mg N Sr N Mg Mg N Sr N Mg Mg N Sr N Mg Mg N Sr N Mg Mg N Sr N Mg Mg N Sr N Mg Mg N Sr N Mg Mg N Sr N Mg Mg N Sr N Mg Mg N Sr N Mg Mg N Sr N Mg Mg N Sr N Mg Mg N Sr N Mg Mg N Sr N Mg", "substrate_atoms": 120, "positions_from_the_learned_potential_A": [[-7.99, -6.09, 7.59], [-6.0, -1.59, 6.9], [-5.99, -2.83, 9.03], [-7.99, -4.24, 9.15], [-7.99, -5.69, 11.15], [-5.99, -1.46, 11.1], [-5.99, -2.84, 13.13], [-7.99, -4.25, 13.13], [-7.99, -5.67, 15.12], [-5.99, -1.42, 15.12], [-5.99, -2.84, 17.12], [-7.99, -4.25, 17.12], [-7.99, -5.67, 19.12], [-5.99, -1.42, 19.12], [-5.99, -2.84, 21.12], [-7.99, -4.25, 21.12], [-7.99, -5.67, 23.12], [-5.99, -1.42, 23.12], [-6.0, -2.83, 25.13], [-8.01, -4.22, 25.1], [-7.98, -5.54, 27.16], [-6.01, -1.46, 27.18], [-5.88, -2.59, 29.38], [-8.0, -4.3, 29.3], [-7.99, -0.42, 7.59], [-6.0, 4.08, 6.9], [-5.99, 2.85, 9.03], [-7.99, 1.43, 9.15], [-7.99, -0.02, 11.15], [-5.99, 4.22, 11.1], [-5.99, 2.84, 13.13], [-7.99, 1.42, 13.13], [-7.99, 0.0, 15.12], [-5.99, 4.25, 15.12], [-5.99, 2.84, 17.12], [-7.99, 1.42, 17.12], [-7.99, 0.0, 19.12], [-5.99, 4.25, 19.12], [-5.99, 2.84, 21.12], [-7.99, 1.42, 21.12], [-7.99, 0.0, 23.12], [-5.99, 4.25, 23.12], [-5.97, 2.84, 25.1], [-7.98, 1.45, 25.09], [-7.94, 0.03, 27.06], [-9.96, -7.03, 27.09], [-5.98, 2.44, 28.57], [-7.96, 1.26, 29.18], [-4.0, -6.09, 7.59], [-2.0, -1.59, 6.9], [-2.0, -2.83, 9.03], [-4.0, -4.24, 9.15], [-3.99, -5.69, 11.15], [-2.0, -1.46, 11.1], [-2.0, -2.84, 13.13], [-4.0, -4.25, 13.13], [-4.0, -5.67, 15.12], [-2.0, -1.42, 15.12], [-2.0, -2.84, 17.12], [-4.0, -4.25, 17.12], [-4.0, -5.67, 19.12], [-2.0, -1.42, 19.12], [-2.0, -2.84, 21.12], [-4.0, -4.25, 21.12], [-4.0, -5.67, 23.12], [-2.0, -1.42, 23.12], [-2.0, -2.81, 25.18], [-3.99, -4.22, 25.08], [-4.01, -5.56, 27.12], [-2.0, -1.57, 27.33], [-2.07, -3.08, 29.51], [-4.12, -4.38, 29.18], [-4.0, -0.42, 7.59], [-6.0, -7.26, 6.9], [-5.99, -8.5, 9.03], [-4.0, 1.43, 9.15], [-3.99, -0.02, 11.15], [-5.99, -7.13, 11.1], [-5.99, -8.51, 13.13], [-4.0, 1.42, 13.13], [-4.0, 0.0, 15.12], [-5.99, -7.09, 15.12], [-5.99, -8.51, 17.12], [-4.0, 1.42, 17.12], [-4.0, 0.0, 19.12], [-5.99, -7.09, 19.12], [-5.99, -8.51, 21.12], [-4.0, 1.42, 21.12], [-4.0, 0.0, 23.12], [-5.99, -7.09, 23.12], [-6.01, -8.52, 25.08], [-3.99, 1.39, 25.13], [-3.96, -0.15, 27.06], [-6.01, -6.99, 27.02], [-6.03, -8.82, 28.52], [-3.96, 1.24, 29.14], [-7.99, 5.25, 7.59], [-9.99, -1.59, 6.9], [-9.99, -2.83, 9.03], [-4.0, -9.91, 9.15], [-7.99, 5.65, 11.15], [-9.99, -1.46, 11.1], [-9.99, -2.84, 13.13], [-4.0, -9.92, 13.13], [0.0, 0.0, 15.12], [-9.99, -1.42, 15.12], [-9.99, -2.84, 17.12], [-4.0, -9.92, 17.12], [0.0, 0.0, 19.12], [-9.99, -1.42, 19.12], [-9.99, -2.84, 21.12], [-4.0, -9.92, 21.12], [0.0, 0.0, 23.12], [-9.99, -1.42, 23.12], [-10.02, -2.84, 25.09], [-4.02, -9.95, 25.13], [-0.09, -0.09, 27.1], [-10.0, -1.32, 27.03], [-9.95, -3.13, 28.58], [-4.01, -9.97, 29.09], [-2.32, -3.04, 49.1], [-8.17, 3.0, 48.51], [-8.81, 1.13, 46.74], [-2.23, -2.99, 44.95], [-8.11, 3.03, 44.4], [-2.22, -2.97, 42.75], [-8.11, 3.04, 42.19], [-8.76, 1.16, 40.4], [-2.22, -2.98, 38.62], [-8.11, 3.03, 38.06], [-2.18, -2.94, 36.39], [-8.1, 3.04, 35.84], [-8.57, 1.17, 34.0], [-2.07, -2.74, 31.35], [-7.8, 3.12, 31.49], [-5.91, -1.9, 49.1], [-3.78, -1.54, 48.51], [-4.42, -3.41, 46.74], [-5.83, -1.85, 44.95], [-3.71, -1.51, 44.4], [-5.82, -1.84, 42.75], [-3.71, -1.5, 42.19], [-4.36, -3.37, 40.4], [-5.82, -1.85, 38.62], [-3.71, -1.51, 38.06], [-5.81, -1.8, 36.42], [-3.7, -1.49, 35.85], [-4.33, -3.37, 34.18], [-5.83, -1.87, 31.09], [-3.66, -1.2, 31.3], [-3.12, 0.36, 49.1], [-4.98, -10.62, 48.51], [-1.62, -1.14, 46.74], [-3.03, 0.42, 44.95], [-4.91, -10.58, 44.4], [-3.02, 0.43, 42.75], [-4.91, -10.57, 42.19], [-1.57, -1.11, 40.4], [-3.02, 0.42, 38.62], [-4.91, -10.58, 38.06], [-2.98, 0.43, 36.38], [-4.89, -10.58, 35.85], [-1.49, -1.06, 33.92], [-3.06, 0.38, 32.52], [-4.58, -10.5, 31.6], [-4.31, -8.71, 49.1], [-10.17, -2.67, 48.51], [-10.81, -4.54, 46.74], [-4.23, -8.66, 44.95], [-10.11, -2.64, 44.4], [-4.22, -8.65, 42.75], [-10.1, -2.63, 42.19], [-10.76, -4.51, 40.4], [-4.22, -8.66, 38.62], [-10.11, -2.64, 38.06], [-4.21, -8.64, 36.4], [-10.06, -2.6, 35.88], [-10.68, -4.49, 34.08], [-4.13, -8.6, 32.41], [-10.0, -2.57, 31.76], [-9.51, -0.77, 49.1], [-7.37, -0.41, 48.51], [-8.01, -2.28, 46.74], [-9.42, -0.72, 44.95], [-7.31, -0.37, 44.4], [-9.41, -0.7, 42.75], [-7.31, -0.36, 42.19], [-7.96, -2.24, 40.4], [-9.42, -0.71, 38.62], [-7.31, -0.37, 38.06], [-9.41, -0.66, 36.42], [-7.3, -0.33, 35.86], [-8.01, -2.16, 34.11], [-9.41, -0.63, 32.33], [-7.3, -0.19, 31.36], [-6.71, 1.5, 49.1], [-4.58, 1.86, 48.51], [-5.21, -0.01, 46.74], [-6.62, 1.55, 44.95], [-4.51, 1.9, 44.4], [-6.61, 1.56, 42.75], [-4.51, 1.91, 42.19], [-5.16, 0.03, 40.4], [-6.62, 1.55, 38.62], [-4.51, 1.9, 38.06], [-6.6, 1.6, 36.39], [-4.5, 1.9, 35.87], [-5.07, 0.13, 34.09], [-6.54, 1.54, 32.44], [-4.36, 1.95, 31.69], [-7.91, -7.58, 49.1], [-5.78, -7.21, 48.51], [-6.41, -9.08, 46.74], [-7.82, -7.52, 44.95], [-5.71, -7.18, 44.4], [-7.81, -7.51, 42.75], [-5.71, -7.17, 42.19], [-6.36, -9.05, 40.4], [-7.82, -7.52, 38.62], [-5.71, -7.18, 38.06], [-7.8, -7.52, 36.41], [-5.7, -7.17, 35.9], [-6.25, -9.02, 34.02], [-7.7, -7.46, 32.3], [-5.59, -7.06, 31.75], [-5.11, -5.31, 49.1], [-2.98, -4.94, 48.51], [-3.62, -6.81, 46.74], [-5.03, -5.26, 44.95], [-2.91, -4.91, 44.4], [-5.02, -5.24, 42.75], [-2.91, -4.9, 42.19], [-3.56, -6.78, 40.4], [-5.02, -5.25, 38.62], [-2.91, -4.91, 38.06], [-5.01, -5.25, 36.42], [-2.92, -4.85, 35.85], [-3.5, -6.71, 34.07], [-5.0, -5.17, 32.55], [-2.97, -4.94, 31.53], [-7.51, 4.9, 49.1], [-9.37, -6.08, 48.51], [-6.01, 3.4, 46.74], [-7.42, 4.95, 44.95], [-9.31, -6.04, 44.4], [-7.41, 4.97, 42.75], [-9.3, -6.03, 42.19], [-5.96, 3.43, 40.4], [-7.42, 4.96, 38.62], [-9.31, -6.04, 38.06], [-7.41, 4.96, 36.39], [-9.29, -6.03, 35.9], [-5.86, 3.51, 33.99], [-7.27, 4.98, 32.32], [-9.09, -5.88, 31.62], [-8.71, -4.17, 49.1], [-6.58, -3.81, 48.51], [-7.21, -5.68, 46.74], [-8.62, -4.12, 44.95], [-6.51, -3.78, 44.4], [-8.61, -4.11, 42.75], [-6.51, -3.77, 42.19], [-7.16, -5.64, 40.4], [-8.62, -4.12, 38.62], [-6.51, -3.78, 38.06], [-8.6, -4.1, 36.41], [-6.46, -3.72, 35.85], [-7.11, -5.62, 34.12], [-8.54, -4.05, 32.56], [-6.52, -3.88, 31.68]], "relaxed_positions_A": [[-7.99, -6.09, 7.59], [-6.0, -1.59, 6.9], [-5.99, -2.83, 9.03], [-7.99, -4.24, 9.15], [-7.99, -5.69, 11.15], [-5.99, -1.46, 11.1], [-5.99, -2.84, 13.13], [-7.99, -4.25, 13.13], [-7.99, -5.67, 15.12], [-5.99, -1.42, 15.12], [-5.99, -2.84, 17.12], [-7.99, -4.25, 17.12], [-7.99, -5.67, 19.12], [-5.99, -1.42, 19.12], [-5.99, -2.84, 21.12], [-7.99, -4.25, 21.12], [-7.99, -5.67, 23.12], [-5.99, -1.42, 23.12], [-6.0, -2.83, 25.14], [-8.0, -4.23, 25.1], [-7.99, -5.55, 27.16], [-6.01, -1.47, 27.19], [-5.88, -2.6, 29.41], [-7.99, -4.31, 29.3], [-7.99, -0.42, 7.59], [-6.0, 4.08, 6.9], [-5.99, 2.85, 9.03], [-7.99, 1.43, 9.15], [-7.99, -0.02, 11.15], [-5.99, 4.22, 11.1], [-5.99, 2.84, 13.13], [-7.99, 1.42, 13.13], [-7.99, 0.0, 15.12], [-5.99, 4.25, 15.12], [-5.99, 2.84, 17.12], [-7.99, 1.42, 17.12], [-7.99, 0.0, 19.12], [-5.99, 4.25, 19.12], [-5.99, 2.84, 21.12], [-7.99, 1.42, 21.12], [-7.99, 0.0, 23.12], [-5.99, 4.25, 23.12], [-5.97, 2.83, 25.1], [-7.99, 1.45, 25.09], [-7.94, 0.02, 27.06], [-9.97, -7.03, 27.09], [-5.98, 2.44, 28.59], [-7.96, 1.25, 29.18], [-4.0, -6.09, 7.59], [-2.0, -1.59, 6.9], [-2.0, -2.83, 9.03], [-4.0, -4.24, 9.15], [-3.99, -5.69, 11.15], [-2.0, -1.46, 11.1], [-2.0, -2.84, 13.13], [-4.0, -4.25, 13.13], [-4.0, -5.67, 15.12], [-2.0, -1.42, 15.12], [-2.0, -2.84, 17.12], [-4.0, -4.25, 17.12], [-4.0, -5.67, 19.12], [-2.0, -1.42, 19.12], [-2.0, -2.84, 21.12], [-4.0, -4.25, 21.12], [-4.0, -5.67, 23.12], [-2.0, -1.42, 23.12], [-2.0, -2.81, 25.18], [-3.99, -4.23, 25.08], [-4.0, -5.56, 27.12], [-2.0, -1.58, 27.35], [-2.05, -3.1, 29.55], [-4.11, -4.37, 29.18], [-4.0, -0.42, 7.59], [-6.0, -7.26, 6.9], [-5.99, -8.5, 9.03], [-4.0, 1.43, 9.15], [-3.99, -0.02, 11.15], [-5.99, -7.13, 11.1], [-5.99, -8.51, 13.13], [-4.0, 1.42, 13.13], [-4.0, 0.0, 15.12], [-5.99, -7.09, 15.12], [-5.99, -8.51, 17.12], [-4.0, 1.42, 17.12], [-4.0, 0.0, 19.12], [-5.99, -7.09, 19.12], [-5.99, -8.51, 21.12], [-4.0, 1.42, 21.12], [-4.0, 0.0, 23.12], [-5.99, -7.09, 23.12], [-6.01, -8.52, 25.09], [-3.99, 1.38, 25.13], [-3.97, -0.14, 27.07], [-6.01, -6.99, 27.03], [-6.04, -8.81, 28.55], [-3.97, 1.25, 29.14], [-7.99, 5.25, 7.59], [-9.99, -1.59, 6.9], [-9.99, -2.83, 9.03], [-4.0, -9.91, 9.15], [-7.99, 5.65, 11.15], [-9.99, -1.46, 11.1], [-9.99, -2.84, 13.13], [-4.0, -9.92, 13.13], [0.0, 0.0, 15.12], [-9.99, -1.42, 15.12], [-9.99, -2.84, 17.12], [-4.0, -9.92, 17.12], [0.0, 0.0, 19.12], [-9.99, -1.42, 19.12], [-9.99, -2.84, 21.12], [-4.0, -9.92, 21.12], [0.0, 0.0, 23.12], [-9.99, -1.42, 23.12], [-10.01, -2.84, 25.09], [-4.01, -9.95, 25.12], [-0.1, -0.09, 27.1], [-9.99, -1.33, 27.04], [-9.95, -3.16, 28.58], [-4.02, -9.97, 29.09], [-2.31, -3.04, 49.13], [-8.17, 3.0, 48.54], [-8.81, 1.13, 46.77], [-2.22, -2.99, 44.98], [-8.1, 3.03, 44.43], [-2.21, -2.97, 42.78], [-8.1, 3.04, 42.22], [-8.75, 1.16, 40.43], [-2.22, -2.98, 38.65], [-8.1, 3.03, 38.09], [-2.17, -2.95, 36.43], [-8.1, 3.04, 35.86], [-8.57, 1.16, 34.03], [-2.07, -2.76, 31.37], [-7.8, 3.12, 31.54], [-5.91, -1.91, 49.13], [-3.77, -1.54, 48.54], [-4.41, -3.41, 46.77], [-5.82, -1.85, 44.98], [-3.71, -1.51, 44.43], [-5.81, -1.84, 42.78], [-3.7, -1.5, 42.22], [-4.36, -3.38, 40.43], [-5.81, -1.85, 38.65], [-3.71, -1.51, 38.09], [-5.8, -1.81, 36.45], [-3.7, -1.5, 35.87], [-4.33, -3.38, 34.22], [-5.83, -1.88, 31.11], [-3.66, -1.22, 31.34], [-3.11, 0.36, 49.13], [-4.97, -10.62, 48.54], [-1.61, -1.14, 46.77], [-3.02, 0.41, 44.98], [-4.91, -10.58, 44.43], [-3.01, 0.43, 42.78], [-4.9, -10.57, 42.22], [-1.56, -1.11, 40.43], [-3.02, 0.42, 38.65], [-4.91, -10.58, 38.09], [-2.98, 0.43, 36.41], [-4.88, -10.58, 35.86], [-1.49, -1.04, 33.97], [-3.08, 0.37, 32.55], [-4.55, -10.5, 31.61], [-4.31, -8.71, 49.13], [-10.17, -2.68, 48.54], [-10.8, -4.55, 46.77], [-4.22, -8.66, 44.98], [-10.1, -2.64, 44.43], [-4.21, -8.65, 42.78], [-10.1, -2.63, 42.22], [-10.75, -4.51, 40.43], [-4.22, -8.66, 38.65], [-10.1, -2.64, 38.09], [-4.2, -8.65, 36.43], [-10.06, -2.6, 35.89], [-10.67, -4.5, 34.1], [-4.13, -8.6, 32.42], [-10.0, -2.57, 31.8], [-9.5, -0.77, 49.13], [-7.37, -0.41, 48.54], [-8.01, -2.28, 46.77], [-9.42, -0.72, 44.98], [-7.3, -0.37, 44.43], [-9.41, -0.71, 42.78], [-7.3, -0.36, 42.22], [-7.95, -2.24, 40.43], [-9.41, -0.72, 38.65], [-7.3, -0.37, 38.09], [-9.4, -0.66, 36.44], [-7.3, -0.33, 35.87], [-8.01, -2.17, 34.15], [-9.41, -0.63, 32.36], [-7.31, -0.2, 31.39], [-6.71, 1.5, 49.13], [-4.57, 1.86, 48.54], [-5.21, -0.01, 46.77], [-6.62, 1.55, 44.98], [-4.51, 1.89, 44.43], [-6.61, 1.56, 42.78], [-4.5, 1.9, 42.22], [-5.16, 0.03, 40.43], [-6.61, 1.55, 38.65], [-4.51, 1.89, 38.09], [-6.59, 1.6, 36.43], [-4.5, 1.89, 35.88], [-5.07, 0.12, 34.12], [-6.54, 1.55, 32.44], [-4.37, 1.94, 31.73], [-7.9, -7.58, 49.13], [-5.77, -7.21, 48.54], [-6.41, -9.08, 46.77], [-7.82, -7.53, 44.98], [-5.71, -7.18, 44.43], [-7.81, -7.51, 42.78], [-5.7, -7.17, 42.22], [-6.36, -9.05, 40.43], [-7.81, -7.52, 38.65], [-5.71, -7.18, 38.09], [-7.79, -7.53, 36.44], [-5.69, -7.17, 35.92], [-6.25, -9.03, 34.04], [-7.69, -7.48, 32.33], [-5.59, -7.07, 31.78], [-5.11, -5.31, 49.13], [-2.97, -4.94, 48.54], [-3.61, -6.81, 46.77], [-5.02, -5.26, 44.98], [-2.91, -4.91, 44.43], [-5.01, -5.24, 42.78], [-2.9, -4.9, 42.22], [-3.56, -6.78, 40.43], [-5.01, -5.25, 38.65], [-2.91, -4.91, 38.09], [-5.01, -5.26, 36.45], [-2.91, -4.85, 35.87], [-3.51, -6.72, 34.11], [-5.0, -5.18, 32.56], [-2.97, -4.97, 31.56], [-7.5, 4.9, 49.13], [-9.37, -6.08, 48.54], [-6.01, 3.39, 46.77], [-7.42, 4.95, 44.98], [-9.3, -6.05, 44.43], [-7.41, 4.97, 42.78], [-9.3, -6.04, 42.22], [-5.96, 3.43, 40.43], [-7.41, 4.96, 38.65], [-9.3, -6.05, 38.09], [-7.4, 4.96, 36.42], [-9.28, -6.03, 35.91], [-5.86, 3.5, 34.03], [-7.25, 4.98, 32.35], [-9.08, -5.9, 31.65], [-8.7, -4.17, 49.13], [-6.57, -3.81, 48.54], [-7.21, -5.68, 46.77], [-8.62, -4.12, 44.98], [-6.5, -3.78, 44.43], [-8.61, -4.11, 42.78], [-6.5, -3.77, 42.22], [-7.15, -5.64, 40.43], [-8.61, -4.12, 38.65], [-6.5, -3.78, 38.09], [-8.6, -4.11, 36.44], [-6.45, -3.73, 35.87], [-7.12, -5.63, 34.15], [-8.54, -4.05, 32.58], [-6.52, -3.89, 31.71]], "largest_force_eV_per_A": 0.039}, "notes_on_the_results": {"warnings": ["The joined cell has rearranged, moving an atom of N in SrMg₂N₂ by 1.2 Å, and another search could end elsewhere."]}, "run_times": ["structure search with the learned potential PET-MAD and D3 (270 atoms): 419 s on 16 vCPUs (AMD EPYC).", "r²SCAN+rVV10 potentials and edges of a bulk crystal in our DFT code, 2 runs (4 to 5 atoms): 6 to 7 s each on 16 vCPUs (AMD EPYC, Intel Xeon).", "HSE06 band edges of a bulk crystal in our DFT code, 2 runs (4 to 5 atoms): 9 s each on 16 vCPUs (AMD EPYC, Intel Xeon).", "r²SCAN+rVV10 relaxation of a slab in our DFT code, 5 runs (120 to 270 atoms): 101 to 1,161 s each on 16 vCPUs (AMD EPYC).", "r²SCAN+rVV10 single point of a slab in our DFT code, 5 runs (120 to 270 atoms): 66 to 517 s each on 16 vCPUs (AMD EPYC)."]}